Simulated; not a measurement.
{"formula": "RhHf2N2", "space_group": "I4/mmm", "property": "plasma frequency and Fermi velocity", "method": {"name": "r²SCAN", "program": "The DFT code and BoltzTraP2 26.3.1", "known_error": "In our tests on 28 metals, its plasma frequencies missed the measured ones by 13% in the median and were mostly too high, most of all in the magnets Fe and FeSn, at 1.7 and 2.6 times the measured."}, "notes": ["BoltzTraP2 interpolated the bands from 302 irreducible k-points. The sums over the Fermi surface are at 300 K, without spin–orbit coupling. The plasma frequency is Drude's, unscreened. All electrons are taken to have one mean free path λ, which isn't calculated. Correlations that make electrons heavier are left out."], "values": {"plasma_frequency_eV": 5.3, "rms_fermi_velocity_1e5_m_per_s": 7.15, "resistivity_times_mean_free_path_1e-16_ohm_m2": 13.1, "lowest_plasma_frequency_eV": 2.27, "highest_plasma_frequency_eV": 6.3, "resistivity_times_mean_free_path_along_best_axis_1e-16_ohm_m2": 9.34, "resistivity_times_mean_free_path_along_worst_axis_1e-16_ohm_m2": 66.0}, "structure": {"cell": {"a": 3.16, "c": 12.286}, "sites": [["Rh", "2a", 0, 0, 0], ["Hf", "4e", 0, 0, 0.3514], ["N", "4e", 0, 0, 0.1708]], "relaxed_in": "r²SCAN", "starting_structure": "a guess, made by putting other elements into another crystal's structure, and relaxing or resizing it with learned potentials"}, "ground_state": {"method": "r²SCAN", "program": "dft", "energy_above_hull_meV_per_atom": 0, "magnetic_order": "none"}, "notes_on_the_results": {"notes": ["The plasma frequency is 6.30 eV in the ab plane and 2.27 along c, with a root mean square of 5.30. On their own k-mesh, these sums have 0.26 states per eV and atom at the Fermi level.", "The resistivity times λ is 9.34 × 10⁻¹⁶ Ω m² in the ab plane and 66.0 along c, with a harmonic mean of 13.1."]}, "run_times": {"this_property": ["r²SCAN single point with band energies, 3 runs (5 atoms, 800 k-points): from 10 s (bands at 108 k-points) to 14 s (bands at 320 k-points) on 4 vCPUs (AMD EPYC), summing to 37 s.", "BoltzTraP2, band interpolation and Boltzmann transport, 2 runs (5 atoms, 2 bands): 7 s (302 irreducible k-points) and 8 s (108 irreducible k-points) on 4 vCPUs (AMD EPYC).", "Together these used 3.5 vCPU-minutes."]}}